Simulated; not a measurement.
{"formula": "Na3Sr3AlSb4", "space_group": "P6_3mc", "property": "Bader charges", "method": {"name": "r²SCAN+rVV10, with Bader's analysis of the density", "program": "our DFT code", "known_error": "In our tests on over 100 crystals, our DFT code's and VASP's mean charges of an element differed by 0.01 e in the median, and by about 0.3 e at most, in perchlorates, where our DFT code's match a calculation with all the electrons."}, "notes": ["A Bader charge is not an oxidation state: in a salt it's usually smaller, and in an alloy it also counts how the atoms share the space.", "Our own script averages the atoms' charges, and gives any maximum of the density on a bond between two like atoms of a non-metal or metalloid to those atoms.", "The values leave out spin–orbit coupling.", "The remaining notes are on the crystal's structure and ground state.", "Without spin–orbit coupling, a narrow gap in r²SCAN+rVV10 of a compound of Sb, Te, Hg or Tl can be too wide as well as too narrow.", "With spin–orbit coupling a gap in r²SCAN+rVV10 is usually too narrow, so it needn't be nearer the real one than the gap without."], "values": {"mean_charges_e": {"Na": 0.81, "Sr": 1.39, "Al": 1.61, "Sb": -2.05}, "mean_basin_volumes_Å3": {"Na": 11.7, "Sr": 21.6, "Al": 10.4, "Sb": 60.3}}, "structure": {"cell": {"a": 10.159, "c": 7.962}, "sites": [["Na", "6c", 0.1386, 0.8614, 0], ["Sr", "6c", 0.479, 0.521, 0.3299], ["Al", "2b", "1/3", "2/3", 0.7014], ["Sb", "2b", "1/3", "2/3", 0.0487], ["Sb", "6c", 0.1867, 0.8133, 0.6069]], "relaxed_in": "r²SCAN+rVV10", "starting_structure": "a guess, made by putting other elements into another crystal's structure, and relaxing or resizing it with learned potentials"}, "ground_state": {"method": "r²SCAN+rVV10", "program": "our DFT code", "energy_above_hull_meV_per_atom": 0, "magnetic_order": "none"}, "run_times": {"this_property": ["Our DFT code, r²SCAN+rVV10 single point with Bader charges (22 atoms, 80 k-points): 14 s on 16 vCPUs (AMD EPYC)."]}}